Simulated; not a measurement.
{"series": "Selective deposition: each precursor on a layer of Si(nPr)Cl₃ [trichloro(propyl)silane] on amorphous Al₂O₃ with 7.2 OH per nm²", "what_changes": "the precursor", "about": "These values are gathered from the members' own records, and the series may have further members that aren't given here. A pair of members is compared in the methods that have both. The methods disagree on it if two put it in opposite orders, each by more than any stated margin, and it's otherwise too close to tell if one is within that margin. Signs are counted likewise. A percentage is null where the mean size is within the margin. Agreement between methods doesn't show that they're right.", "quantities": [{"quantity": "the whole precursor's adsorption energy on the full layer, in eV", "methods_and_checks": ["Plane-wave PAW DFT on slabs in the DFT code. Learned potentials proposed the structures, r²SCAN+rVV10 converged them, and any other method is a single point on those. Energies have no zero-point terms. Each member has the fastest of its searched reactions, by transition-state theory at 250 °C and 10 Pa, so the sort can change along the series. A product can fall back until its by-product leaves, or until a further step uses it up, which is assumed to take a second. An H atom that splits off an arriving molecule on a metal is assumed not to return. The layer is one packing in a small periodic cell, on an ideal slab, and a missing molecule repeats in every cell. A real layer has a range of gaps, and boundaries and dirt, and can spread aside to make room. A co-reactant can also change it, as by hydrolysing a silane's remaining ligands. So these numbers don't say whether a real film grows. No barrier in a layer has been checked against a measurement. Forty cases on layers were searched again, from another seed and with twice the effort. In r²SCAN+rVV10, 76 bound states moved by 0.06 eV on average (5% of the binding), and three were lower by 0.2 to 0.9 eV. 126 reactions' tops moved by 0.15 eV (13% of their mean distance from the gas's level): 12 were lower by 0.2 to 1.3 eV, and 14 higher by 0.2 to 1.0. So the fastest rate at 250 °C moved over a hundredfold on 17 of 75 faces. Both searches share their potentials and their rules for sites, and can miss the same path. These are calculated steps on ideal slabs, and no forecast of whether or where a film grows, even where the methods agree. A rule that we built on such steps called 22 of 50 published cases of selective deposition rightly (44%), where always saying “no selectivity” gets 25."], "members": [{"member": "Mo(CO)₆ [hexacarbonylmolybdenum]", "r²SCAN+rVV10": -0.72, "rev-vdW-DF2": -0.61, "optB88-vdW": -0.96, "HSE06-D3(BJ)": -0.78, "ωB97M-V": -0.8}, {"member": "MoCl₅ [molybdenum pentachloride]", "r²SCAN+rVV10": -0.83, "rev-vdW-DF2": -0.71, "optB88-vdW": -1.07, "HSE06-D3(BJ)": -1.05}, {"member": "MoO₂Cl₂ [dichlorodioxomolybdenum]", "r²SCAN+rVV10": -0.74, "rev-vdW-DF2": -0.62, "optB88-vdW": -0.86, "HSE06-D3(BJ)": -0.89, "ωB97M-V": -0.76}], "agreement": {"margin": 0.1, "all methods": {"on_each_member's_sign": {"agree": 3, "disagree": 0}, "on_each_pair's_order": {"agree": 0, "disagree": 0, "too_close_to_tell": 3}}, "rev-vdW-DF2 against r²SCAN+rVV10": {"on_each_member's_sign": {"agree": 3, "disagree": 0}, "on_each_pair's_order": {"agree": 0, "disagree": 0, "too_close_to_tell": 3}, "mean_difference": 0.117, "mean_absolute_difference_as_percent_of_the_mean_size": 15.3, "mean_absolute_difference_in_changes_between_members_as_percent_of_their_mean_size": null}, "optB88-vdW against r²SCAN+rVV10": {"on_each_member's_sign": {"agree": 3, "disagree": 0}, "on_each_pair's_order": {"agree": 1, "disagree": 0, "too_close_to_tell": 2}, "mean_difference": -0.2, "mean_absolute_difference_as_percent_of_the_mean_size": 26.2, "mean_absolute_difference_in_changes_between_members_as_percent_of_their_mean_size": null}, "HSE06-D3(BJ) against r²SCAN+rVV10": {"on_each_member's_sign": {"agree": 3, "disagree": 0}, "on_each_pair's_order": {"agree": 1, "disagree": 0, "too_close_to_tell": 2}, "mean_difference": -0.143, "mean_absolute_difference_as_percent_of_the_mean_size": 18.8, "mean_absolute_difference_in_changes_between_members_as_percent_of_their_mean_size": null}, "ωB97M-V against r²SCAN+rVV10": {"on_each_member's_sign": {"agree": 2, "disagree": 0}, "on_each_pair's_order": {"agree": 0, "disagree": 0, "too_close_to_tell": 1}, "mean_difference": -0.05, "mean_absolute_difference_as_percent_of_the_mean_size": 6.8, "mean_absolute_difference_in_changes_between_members_as_percent_of_their_mean_size": null}}}, {"quantity": "the energy of the fastest reaction's top on the full layer, from the reactants, in eV", "methods_and_checks": ["Plane-wave PAW DFT on slabs in the DFT code. Learned potentials proposed the structures, r²SCAN+rVV10 converged them, and any other method is a single point on those. Energies have no zero-point terms. Each member has the fastest of its searched reactions, by transition-state theory at 250 °C and 10 Pa, so the sort can change along the series. A product can fall back until its by-product leaves, or until a further step uses it up, which is assumed to take a second. An H atom that splits off an arriving molecule on a metal is assumed not to return. The layer is one packing in a small periodic cell, on an ideal slab, and a missing molecule repeats in every cell. A real layer has a range of gaps, and boundaries and dirt, and can spread aside to make room. A co-reactant can also change it, as by hydrolysing a silane's remaining ligands. So these numbers don't say whether a real film grows. No barrier in a layer has been checked against a measurement. Forty cases on layers were searched again, from another seed and with twice the effort. In r²SCAN+rVV10, 76 bound states moved by 0.06 eV on average (5% of the binding), and three were lower by 0.2 to 0.9 eV. 126 reactions' tops moved by 0.15 eV (13% of their mean distance from the gas's level): 12 were lower by 0.2 to 1.3 eV, and 14 higher by 0.2 to 1.0. So the fastest rate at 250 °C moved over a hundredfold on 17 of 75 faces. Both searches share their potentials and their rules for sites, and can miss the same path. These are calculated steps on ideal slabs, and no forecast of whether or where a film grows, even where the methods agree. A rule that we built on such steps called 22 of 50 published cases of selective deposition rightly (44%), where always saying “no selectivity” gets 25."], "members": [{"member": "Mo(CO)₆ [hexacarbonylmolybdenum]", "note": "Mo(CO)₆ → Mo(CO)₅* + CO. Somewhere on its path other bonds changed too, or an inhibitor was pushed up.", "r²SCAN+rVV10": 2.8, "rev-vdW-DF2": 2.92, "optB88-vdW": 2.48, "HSE06-D3(BJ)": 2.9, "ωB97M-V": 2.65}, {"member": "MoCl₅ [molybdenum pentachloride]", "note": "O–H* + MoCl₅ → O–MoCl₄* + HCl. Somewhere on its path other bonds changed too, or an inhibitor was pushed up.", "r²SCAN+rVV10": 0.57, "rev-vdW-DF2": 0.72, "optB88-vdW": 0.41, "HSE06-D3(BJ)": 0.37}, {"member": "MoO₂Cl₂ [dichlorodioxomolybdenum]", "note": "O–H* + MoO₂Cl₂ → O–MoO₂Cl* + HCl. Its top is a constrained structure, and no saddle.", "r²SCAN+rVV10": 0.26, "rev-vdW-DF2": 0.5, "optB88-vdW": 0.26, "HSE06-D3(BJ)": 0.3, "ωB97M-V": 0.23}], "agreement": {"margin": 0.1, "all methods": {"on_each_member's_sign": {"agree": 3, "disagree": 0}, "on_each_pair's_order": {"agree": 2, "disagree": 0, "too_close_to_tell": 1}}, "rev-vdW-DF2 against r²SCAN+rVV10": {"on_each_member's_sign": {"agree": 3, "disagree": 0}, "on_each_pair's_order": {"agree": 3, "disagree": 0}, "mean_difference": 0.17, "mean_absolute_difference_as_percent_of_the_mean_size": 14.0, "mean_absolute_difference_in_changes_between_members_as_percent_of_their_mean_size": 4.7}, "optB88-vdW against r²SCAN+rVV10": {"on_each_member's_sign": {"agree": 3, "disagree": 0}, "on_each_pair's_order": {"agree": 3, "disagree": 0}, "mean_difference": -0.16, "mean_absolute_difference_as_percent_of_the_mean_size": 13.2, "mean_absolute_difference_in_changes_between_members_as_percent_of_their_mean_size": 12.6}, "HSE06-D3(BJ) against r²SCAN+rVV10": {"on_each_member's_sign": {"agree": 3, "disagree": 0}, "on_each_pair's_order": {"agree": 2, "disagree": 0, "too_close_to_tell": 1}, "mean_difference": -0.02, "mean_absolute_difference_as_percent_of_the_mean_size": 9.4, "mean_absolute_difference_in_changes_between_members_as_percent_of_their_mean_size": 11.8}, "ωB97M-V against r²SCAN+rVV10": {"on_each_member's_sign": {"agree": 2, "disagree": 0}, "on_each_pair's_order": {"agree": 1, "disagree": 0}, "mean_difference": -0.09, "mean_absolute_difference_as_percent_of_the_mean_size": 5.9, "mean_absolute_difference_in_changes_between_members_as_percent_of_their_mean_size": 4.7}}}, {"quantity": "the whole precursor's adsorption energy on the layer with one molecule missing, in eV", "methods_and_checks": ["Plane-wave PAW DFT on slabs in the DFT code. Learned potentials proposed the structures, r²SCAN+rVV10 converged them, and any other method is a single point on those. Energies have no zero-point terms. Each member has the fastest of its searched reactions, by transition-state theory at 250 °C and 10 Pa, so the sort can change along the series. A product can fall back until its by-product leaves, or until a further step uses it up, which is assumed to take a second. An H atom that splits off an arriving molecule on a metal is assumed not to return. The layer is one packing in a small periodic cell, on an ideal slab, and a missing molecule repeats in every cell. A real layer has a range of gaps, and boundaries and dirt, and can spread aside to make room. A co-reactant can also change it, as by hydrolysing a silane's remaining ligands. So these numbers don't say whether a real film grows. No barrier in a layer has been checked against a measurement. Forty cases on layers were searched again, from another seed and with twice the effort. In r²SCAN+rVV10, 76 bound states moved by 0.06 eV on average (5% of the binding), and three were lower by 0.2 to 0.9 eV. 126 reactions' tops moved by 0.15 eV (13% of their mean distance from the gas's level): 12 were lower by 0.2 to 1.3 eV, and 14 higher by 0.2 to 1.0. So the fastest rate at 250 °C moved over a hundredfold on 17 of 75 faces. Both searches share their potentials and their rules for sites, and can miss the same path. These are calculated steps on ideal slabs, and no forecast of whether or where a film grows, even where the methods agree. A rule that we built on such steps called 22 of 50 published cases of selective deposition rightly (44%), where always saying “no selectivity” gets 25."], "members": [{"member": "Mo(CO)₆ [hexacarbonylmolybdenum]", "r²SCAN+rVV10": -0.82, "rev-vdW-DF2": -0.67, "optB88-vdW": -1.04, "HSE06-D3(BJ)": -0.92, "ωB97M-V": -0.9}, {"member": "MoCl₅ [molybdenum pentachloride]", "r²SCAN+rVV10": -1.38, "rev-vdW-DF2": -1.16, "optB88-vdW": -1.44, "HSE06-D3(BJ)": -1.54}, {"member": "MoO₂Cl₂ [dichlorodioxomolybdenum]", "r²SCAN+rVV10": -1.13, "rev-vdW-DF2": -0.92, "optB88-vdW": -1.11, "HSE06-D3(BJ)": -1.28, "ωB97M-V": -1.13}], "agreement": {"margin": 0.1, "all methods": {"on_each_member's_sign": {"agree": 3, "disagree": 0}, "on_each_pair's_order": {"agree": 2, "disagree": 0, "too_close_to_tell": 1}}, "rev-vdW-DF2 against r²SCAN+rVV10": {"on_each_member's_sign": {"agree": 3, "disagree": 0}, "on_each_pair's_order": {"agree": 3, "disagree": 0}, "mean_difference": 0.193, "mean_absolute_difference_as_percent_of_the_mean_size": 17.4, "mean_absolute_difference_in_changes_between_members_as_percent_of_their_mean_size": 12.5}, "optB88-vdW against r²SCAN+rVV10": {"on_each_member's_sign": {"agree": 3, "disagree": 0}, "on_each_pair's_order": {"agree": 2, "disagree": 0, "too_close_to_tell": 1}, "mean_difference": -0.0867, "mean_absolute_difference_as_percent_of_the_mean_size": 9.0, "mean_absolute_difference_in_changes_between_members_as_percent_of_their_mean_size": 42.9}, "HSE06-D3(BJ) against r²SCAN+rVV10": {"on_each_member's_sign": {"agree": 3, "disagree": 0}, "on_each_pair's_order": {"agree": 3, "disagree": 0}, "mean_difference": -0.137, "mean_absolute_difference_as_percent_of_the_mean_size": 12.3, "mean_absolute_difference_in_changes_between_members_as_percent_of_their_mean_size": 10.7}, "ωB97M-V against r²SCAN+rVV10": {"on_each_member's_sign": {"agree": 2, "disagree": 0}, "on_each_pair's_order": {"agree": 1, "disagree": 0}, "mean_difference": -0.04, "mean_absolute_difference_as_percent_of_the_mean_size": 4.1, "mean_absolute_difference_in_changes_between_members_as_percent_of_their_mean_size": 25.8}}}, {"quantity": "the energy of the fastest reaction's top on the layer with one molecule missing, from the reactants, in eV", "methods_and_checks": ["Plane-wave PAW DFT on slabs in the DFT code. Learned potentials proposed the structures, r²SCAN+rVV10 converged them, and any other method is a single point on those. Energies have no zero-point terms. Each member has the fastest of its searched reactions, by transition-state theory at 250 °C and 10 Pa, so the sort can change along the series. A product can fall back until its by-product leaves, or until a further step uses it up, which is assumed to take a second. An H atom that splits off an arriving molecule on a metal is assumed not to return. The layer is one packing in a small periodic cell, on an ideal slab, and a missing molecule repeats in every cell. A real layer has a range of gaps, and boundaries and dirt, and can spread aside to make room. A co-reactant can also change it, as by hydrolysing a silane's remaining ligands. So these numbers don't say whether a real film grows. No barrier in a layer has been checked against a measurement. Forty cases on layers were searched again, from another seed and with twice the effort. In r²SCAN+rVV10, 76 bound states moved by 0.06 eV on average (5% of the binding), and three were lower by 0.2 to 0.9 eV. 126 reactions' tops moved by 0.15 eV (13% of their mean distance from the gas's level): 12 were lower by 0.2 to 1.3 eV, and 14 higher by 0.2 to 1.0. So the fastest rate at 250 °C moved over a hundredfold on 17 of 75 faces. Both searches share their potentials and their rules for sites, and can miss the same path. These are calculated steps on ideal slabs, and no forecast of whether or where a film grows, even where the methods agree. A rule that we built on such steps called 22 of 50 published cases of selective deposition rightly (44%), where always saying “no selectivity” gets 25."], "members": [{"member": "Mo(CO)₆ [hexacarbonylmolybdenum]", "note": "Mo(CO)₆ → Mo(CO)₅* + CO.", "r²SCAN+rVV10": 0.67, "rev-vdW-DF2": 0.85, "optB88-vdW": 0.5, "HSE06-D3(BJ)": 0.62, "ωB97M-V": 0.59}, {"member": "MoCl₅ [molybdenum pentachloride]", "note": "O–H* + MoCl₅ → O–MoCl₄* + HCl.", "r²SCAN+rVV10": -0.29, "rev-vdW-DF2": -0.1, "optB88-vdW": -0.34, "HSE06-D3(BJ)": -0.44}, {"member": "MoO₂Cl₂ [dichlorodioxomolybdenum]", "note": "O–H* + MoO₂Cl₂ → O–MoO₂Cl* + HCl. Somewhere on its path other bonds changed too, or an inhibitor was pushed up.", "r²SCAN+rVV10": -0.37, "rev-vdW-DF2": -0.23, "optB88-vdW": -0.39, "HSE06-D3(BJ)": -0.48, "ωB97M-V": -0.27}], "agreement": {"margin": 0.1, "all methods": {"on_each_member's_sign": {"agree": 2, "disagree": 0, "too_close_to_tell": 1}, "on_each_pair's_order": {"agree": 2, "disagree": 0, "too_close_to_tell": 1}}, "rev-vdW-DF2 against r²SCAN+rVV10": {"on_each_member's_sign": {"agree": 2, "disagree": 0, "too_close_to_tell": 1}, "on_each_pair's_order": {"agree": 2, "disagree": 0, "too_close_to_tell": 1}, "mean_difference": 0.17, "mean_absolute_difference_as_percent_of_the_mean_size": 38.3, "mean_absolute_difference_in_changes_between_members_as_percent_of_their_mean_size": 4.8}, "optB88-vdW against r²SCAN+rVV10": {"on_each_member's_sign": {"agree": 3, "disagree": 0}, "on_each_pair's_order": {"agree": 2, "disagree": 0, "too_close_to_tell": 1}, "mean_difference": -0.08, "mean_absolute_difference_as_percent_of_the_mean_size": 18.0, "mean_absolute_difference_in_changes_between_members_as_percent_of_their_mean_size": 14.4}, "HSE06-D3(BJ) against r²SCAN+rVV10": {"on_each_member's_sign": {"agree": 3, "disagree": 0}, "on_each_pair's_order": {"agree": 2, "disagree": 0, "too_close_to_tell": 1}, "mean_difference": -0.103, "mean_absolute_difference_as_percent_of_the_mean_size": 23.3, "mean_absolute_difference_in_changes_between_members_as_percent_of_their_mean_size": 9.6}, "ωB97M-V against r²SCAN+rVV10": {"on_each_member's_sign": {"agree": 2, "disagree": 0}, "on_each_pair's_order": {"agree": 1, "disagree": 0}, "mean_difference": 0.01, "mean_absolute_difference_as_percent_of_the_mean_size": 17.3, "mean_absolute_difference_in_changes_between_members_as_percent_of_their_mean_size": 17.3}}}]}